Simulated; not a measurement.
{"title": "He dissolved in TiSi, between its sites and at its vacancies", "series": ["He in silicides, at vacancies", "He in silicides, between the sites", "Light impurities in TiSi, at Si vacancies", "Light impurities in TiSi, at Ti vacancies", "Light impurities in TiSi, between the sites"], "method": "Plane-wave PAW DFT in VASP 6.6.1, in a neutral periodic cell of the ideal crystal, of fixed size, with no spin–orbit coupling. The supercells have no spin, though PBEsol tested the guest's main structures for a moment. The learned potentials PET-MAD-S 1.6 and PET-OMAD-S 1.0 proposed structures and shaped the optimiser's steps, and give none of the values. r²SCAN relaxed them with quicker settings: a coarse 2×2×2 k-mesh, a smearing of 0.2 eV, a cutoff of 400 eV, and softer PAW datasets, some with fewer semicore shells. Those also gave the guest's force constants, by central differences with the host held still. Its final energies are single points at 500 eV, with the recommended or harder datasets, on a 5×5×5 mesh in the coarse mesh's density (Harris's energy), extrapolated from a smearing of 0.1 eV to none. For those each structure was given any symmetry that it had within 0.1 Å, and stretched to those datasets' lattice, which was relaxed at 800 eV. r²SCAN+rVV10, PBEsol and RPBE gave single points at those structures on the coarse mesh, stretched to each one's own lattice (for r²SCAN+rVV10 only to first order, by the pressure), and take r²SCAN's correction for the mesh and its force constants. Each relaxed its own gases and elements.", "search": "Each potential relaxed the guest from starts all over the crystal and within 2.8 Å of each vacancy, and shook the lowest forms. Forms with a neighbour of another element in the vacancy, and the guest at that neighbour's site, were also sought. r²SCAN screened the unlike low ones by single points, and relaxed the likeliest. A lower form can be missed, and the guest meets no other defect or guest. Twenty random cases were searched again, harder and from another seed but with the same potentials. They gave no lower interstitial, and one trap that was 0.04 eV lower. ", "definitions": "A solution energy is that of putting one guest atom in the crystal, in the lowest form found, and is positive where that costs energy. It's static unless it has the zero-point energies, of the guest and the gas alone. At a vacancy the guest may take the empty site or lie beside it, and the removed atom joins its own pure element (diamond-cubic Si; hexagonal close-packed Ti), so those energies are lower in a crystal that is poor in that element, and the sites are not for one equilibrium. A binding energy is that gained when an interstitial guest meets a vacancy that is already there. A solubility is the guests per host atom in equilibrium with 1 bar of each named gas, for an ideal gas and guests that don't meet. Above about −2 it only says how far the guest's activity must fall for the solution to be dilute, and any compound that the guest forms with the host would cap it. Values at a temperature count the guest's own harmonic vibrations and its equivalent places, but not the host's vibrations, expansion, melting or changes of phase, which can be worth a decade or two. A relaxation volume is the defect's swelling of the crystal at a fixed shape: the rise in the cell's pressure times its volume, over the bulk modulus for an even scaling of the perfect crystal. A free crystal's can differ much where the crystal is anisotropic or its atoms shift under pressure, and a small one even in sign. The strain energy is roughly what the even swelling would release, and hasn't been taken off.", "known_errors": "We found no sound measurement for this sort of guest and host, so these values are unchecked. In tests, a still finer mesh moved solution and binding energies by up to 0.07 eV (6%) in eight cases, harder datasets at 600 eV by up to 0.04 eV (1%) in six, and a self-consistent density moved five solution energies by up to 0.03 eV (1%). Seventeen metals' vacancies were within 3% of a second program's. The fine mesh's own correction can be 0.6 eV (20 to 60%), so the other methods, which borrow it, aren't wholly independent. The cell's size wasn't tested. Relaxation volumes come from the coarse mesh, and were up to 12% off for five interstitials, and probably about 20% for copper's vacancy, though one doubtful test gave 50%.", "host": {"name": "TiSi", "structure": "FeB type", "space_group": "Pnma (62)", "r²SCAN lattice constants, Å": [6.513, 3.634, 4.994], "r²SCAN bulk modulus, under a uniform stretch with no relaxation, GPa": 155, "supercell": "96 sites, about 12 Å or more from their images", "formation energy, eV per atom": {"r²SCAN": -0.8, "r²SCAN+rVV10": -0.82, "PBEsol": -0.85, "RPBE": -0.74}, "r²SCAN mean Bader charges, e": {"Ti": 1.23, "Si": -1.23}}, "forms": {"as an interstitial": {"solution energy, eV": {"from He gas": {"static": {"r²SCAN": 3.9, "r²SCAN+rVV10": 3.88, "PBEsol": 3.67, "RPBE": 3.95}, "with zero-point energies": {"r²SCAN": 3.99, "r²SCAN+rVV10": 3.97, "PBEsol": 3.75, "RPBE": 4.04}}}, "agreement": "r²SCAN, r²SCAN+rVV10, PBEsol and RPBE put the static solution energy from He gas from 3.67 to 3.95 eV, a spread of 7% of r²SCAN's value.", "log₁₀ of the solubility in this form": {"under He": {"100 °C": {"r²SCAN": -59.4, "r²SCAN+rVV10": -59.1, "PBEsol": -56.2, "RPBE": -60.0}, "400 °C": {"r²SCAN": -35.6, "r²SCAN+rVV10": -35.5, "PBEsol": -33.9, "RPBE": -36.0}, "800 °C": {"r²SCAN": -24.6, "r²SCAN+rVV10": -24.5, "PBEsol": -23.5, "RPBE": -24.8}}}, "r²SCAN's lowest form": {"form": "The guest lies 1.8 Å from the nearest site, which is one of Ti.", "guest's nearest atoms' distances, Å": {"Ti": [1.87, 1.92, 2.32, 2.42], "Si": [2.33, 2.35]}, "guest's Bader charge, e": -0.16, "guest's Bader volume, Å³": 4.1, "quanta of the guest's vibrations, meV": [44, 57, 74], "relaxation volume, Å³": 6.2, "strain energy of the fixed cell, eV": 0.01, "atoms around the guest (x y z from it, Å)": "Ti -0.51 1.57 0.86; Ti 1.84 -0.30 -0.46; Ti -1.52 -0.31 -1.73; Si 0.98 -0.33 2.09; Si 0.38 1.58 -1.69; Ti -0.52 -2.20 0.88; Si -2.37 -0.32 0.93; Si 0.34 -2.13 -1.58; Si 0.92 -0.30 -3.03; Si -2.90 1.51 -0.53"}}, "at the Si vacancy": {"lone vacancy's formation energy, eV": {"r²SCAN": 2.84, "r²SCAN+rVV10": 2.94, "PBEsol": 3.0, "RPBE": 2.55}, "solution energy, with the making of the vacancy, eV": {"from He gas": {"static": {"r²SCAN": 3.83, "r²SCAN+rVV10": 3.9, "PBEsol": 3.92, "RPBE": 3.77}, "with zero-point energies": {"r²SCAN": 3.9, "r²SCAN+rVV10": 3.98, "PBEsol": 4.0, "RPBE": 3.84}}}, "binding energy, eV": {"static": {"r²SCAN": 2.91, "r²SCAN+rVV10": 2.93, "PBEsol": 2.74, "RPBE": 2.73}, "with zero-point energies": {"r²SCAN": 2.92, "r²SCAN+rVV10": 2.93, "PBEsol": 2.75, "RPBE": 2.74}}, "agreement": "r²SCAN, r²SCAN+rVV10, PBEsol and RPBE put the static binding energy from 2.73 to 2.93 eV, a spread of 7% of r²SCAN's value.", "log₁₀ of the vacancies per host atom that would trap half of the guests": {"100 °C": {"r²SCAN": -39.6, "r²SCAN+rVV10": -39.8, "PBEsol": -37.3, "RPBE": -37.2}, "400 °C": {"r²SCAN": -22.0, "r²SCAN+rVV10": -22.1, "PBEsol": -20.8, "RPBE": -20.7}, "800 °C": {"r²SCAN": -13.9, "r²SCAN+rVV10": -14.0, "PBEsol": -13.1, "RPBE": -13.1}}, "in r²SCAN": {"form": "The guest lies 0.89 Å from the nearest site, which is one of Si. Site with no atom of its own within 0.7 Å: Si (0.9 Å from the guest).", "guest's nearest atoms' distances, Å": {"Ti": [1.87, 2.37, 2.37]}, "guest's Bader charge, e": -0.13, "guest's Bader volume, Å³": 5.6, "quanta of the guest's vibrations, meV": [34, 39, 83], "relaxation volume, Å³": -0.7, "strain energy of the fixed cell, eV": 0.0, "atoms around the guest (x y z from it, Å)": "Ti 0.96 0.00 -1.60; Ti -1.43 1.87 -0.25; Ti -1.43 -1.87 -0.25; Si -0.48 1.72 2.23; Si -0.48 -1.72 2.23; Ti 1.92 1.87 1.00; Ti 1.92 -1.87 1.00; Si -3.17 0.00 -0.14; Si 3.25 0.00 -0.14; Si -0.52 1.82 -2.65; Si -0.52 -1.82 -2.65; Ti -2.38 0.00 2.26"}}, "at the Ti vacancy": {"lone vacancy's formation energy, eV": {"r²SCAN": 3.41, "r²SCAN+rVV10": 3.51, "PBEsol": 3.43, "RPBE": 3.1}, "solution energy, with the making of the vacancy, eV": {"from He gas": {"static": {"r²SCAN": 4.47, "r²SCAN+rVV10": 4.54, "PBEsol": 4.42, "RPBE": 4.26}, "with zero-point energies": {"r²SCAN": 4.57, "r²SCAN+rVV10": 4.63, "PBEsol": 4.51, "RPBE": 4.35}}}, "binding energy, eV": {"static": {"r²SCAN": 2.84, "r²SCAN+rVV10": 2.86, "PBEsol": 2.68, "RPBE": 2.79}, "with zero-point energies": {"r²SCAN": 2.84, "r²SCAN+rVV10": 2.85, "PBEsol": 2.67, "RPBE": 2.79}}, "agreement": "r²SCAN, r²SCAN+rVV10, PBEsol and RPBE put the static binding energy from 2.68 to 2.86 eV, a spread of 6% of r²SCAN's value.", "log₁₀ of the vacancies per host atom that would trap half of the guests": {"100 °C": {"r²SCAN": -38.3, "r²SCAN+rVV10": -38.5, "PBEsol": -36.1, "RPBE": -37.6}, "400 °C": {"r²SCAN": -21.2, "r²SCAN+rVV10": -21.3, "PBEsol": -20.0, "RPBE": -20.8}, "800 °C": {"r²SCAN": -13.3, "r²SCAN+rVV10": -13.3, "PBEsol": -12.5, "RPBE": -13.0}}, "in r²SCAN": {"form": "The guest is on a site of Ti, 0.01 Å from its centre.", "guest's nearest atoms' distances, Å": {"Si": [2.52, 2.52, 2.52, 2.52, 2.54, 2.73, 2.74], "Ti": [3.22, 3.22, 3.26, 3.26, 3.27, 3.27]}, "guest's Bader charge, e": -0.1, "guest's Bader volume, Å³": 5.7, "quanta of the guest's vibrations, meV": [58, 58, 67], "relaxation volume, Å³": 1.9, "strain energy of the fixed cell, eV": 0.0, "atoms around the guest (x y z from it, Å)": "Si 1.77 1.79 0.08; Si 1.77 -1.79 0.08; Si -1.38 1.79 1.13; Si -1.38 -1.79 1.13; Si -0.85 0.00 -2.40; Si -0.84 0.00 2.60; Si 2.38 0.00 -1.36; Ti -2.32 1.82 -1.28; Ti -2.32 -1.82 -1.28; Ti 0.98 1.83 -2.51; Ti 0.98 -1.83 -2.51; Ti 0.96 1.84 2.52; Ti 0.96 -1.84 2.52; Ti 3.27 0.00 1.22; Ti -3.27 0.00 1.24"}}}, "run_times": ["a perfect crystal, relaxed in r²SCAN in VASP, 4 runs (2 to 8 atoms): 74 to 1,187 s each on 32 vCPUs (AMD EPYC, Intel Xeon).", "a perfect crystal, relaxed in PBEsol in VASP, 3 runs (2 to 8 atoms): 35 to 664 s each on 32 vCPUs (AMD EPYC).", "a perfect crystal, relaxed in RPBE in VASP, 3 runs (2 to 8 atoms): 33 to 858 s each on 32 vCPUs (AMD EPYC, Intel Xeon).", "a perfect crystal, relaxed in r²SCAN+rVV10 in VASP, 3 runs (2 to 8 atoms): 77 to 810 s each on 32 vCPUs (AMD EPYC, Intel Xeon).", "a reference gas, relaxed in r²SCAN in VASP, with its vibrations (1 atoms): 48 s on 16 vCPUs (AMD EPYC).", "a reference gas, relaxed in PBEsol in VASP, with its vibrations (1 atoms): 33 s on 16 vCPUs (AMD EPYC).", "a reference gas, relaxed in RPBE in VASP, with its vibrations (1 atoms): 43 s on 16 vCPUs (AMD EPYC).", "a reference gas, relaxed in r²SCAN+rVV10 in VASP, with its vibrations (1 atoms): 65 s on 16 vCPUs (AMD EPYC).", "single points in r²SCAN and r²SCAN+rVV10 in VASP, with Bader charges by critic2, and r²SCAN's levels on the fine mesh, 8 runs (95 to 97 atoms): 2,287 to 6,379 s each on 32 vCPUs (AMD EPYC, Intel Xeon).", "a PBEsol single point in VASP, on the coarse mesh, 8 runs (95 to 97 atoms): 443 to 804 s each on 16 vCPUs (AMD EPYC, Intel Xeon).", "a RPBE single point in VASP, on the coarse mesh, 8 runs (95 to 97 atoms): 429 to 771 s each on 16 vCPUs (AMD EPYC, Intel Xeon).", "a search for forms and paths with the learned potential PET-MAD-S 1.6, which only proposes structures (97 atoms): 696 s on 8 vCPUs (AMD EPYC).", "a search for forms and paths with the learned potential PET-OMAD-S 1.0, which only proposes structures (97 atoms): 383 s on 8 vCPUs (AMD EPYC).", "the choice of the next runs, with any further paths from the learned potential PET-MAD-S 1.6, 3 runs: 1 s each on 4 vCPUs (AMD EPYC, Intel Xeon).", "a r²SCAN single point in VASP, to screen a proposed structure, 13 runs (95 to 97 atoms): 387 to 769 s each on 16 vCPUs (AMD EPYC, Intel Xeon).", "a r²SCAN relaxation in VASP, with the guest's force constants, 4 runs (96 to 97 atoms): 1,012 to 2,465 s each on 32 vCPUs (AMD EPYC, Intel Xeon).", "a r²SCAN search for a saddle in VASP, with the guest's force constants and a descent to its ends, 2 runs (97 atoms): 1,748 to 5,246 s each on 32 vCPUs (AMD EPYC, Intel Xeon).", "PBEsol single points in VASP, with and without spin, 4 runs (96 to 97 atoms): 1,133 to 1,487 s each on 16 vCPUs (AMD EPYC, Intel Xeon).", "a search for single sites' forms with the learned potential PET-MAD-S 1.6, which only proposes structures, 2 runs (95 atoms): 378 to 454 s each on 4 vCPUs (AMD EPYC).", "a search for single sites' forms with the learned potential PET-OMat-S 1.0, which only proposes structures, 2 runs (95 atoms): 264 to 297 s each on 4 vCPUs (AMD EPYC).", "a r²SCAN relaxation in VASP, 2 runs (95 atoms): 628 to 1,103 s each on 32 vCPUs (AMD EPYC, Intel Xeon).", "a search for the guest's forms at a vacancy with the learned potential PET-MAD-S 1.6, which only proposes structures, 4 runs (96 atoms): 125 to 576 s each on 8 vCPUs (AMD EPYC, Intel Xeon).", "a search for the guest's forms at a vacancy with the learned potential PET-OMAD-S 1.0, which only proposes structures, 2 runs (96 atoms): 106 to 147 s each on 8 vCPUs (AMD EPYC)."]}